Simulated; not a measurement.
{"formula": "NbRhPt4", "space_group": "Cmmm", "property": "Bader charges", "method": {"name": "r²SCAN, with Bader's analysis of the density", "program": "our DFT code", "known_error": "In our tests on over 100 crystals, our DFT code's and VASP's mean charges of an element differed by 0.01 e in the median, and by about 0.3 e at most, in perchlorates, where our DFT code's match a calculation with all the electrons."}, "notes": ["A Bader charge is not an oxidation state: in a salt it's usually smaller, and in an alloy it also counts how the atoms share the space.", "Our own script averages the atoms' charges, and gives any maximum of the density on a bond between two like atoms of a non-metal or metalloid to those atoms.", "Electrons between the atoms, as in an electride, count as an atom's unless the density has a maximum there.", "The values leave out spin–orbit coupling."], "caution": "The crystal's structure or ground state is in some doubt; see the notes after the results.", "structure": {"cell": {"a": 3.908, "b": 11.898, "c": 3.942}, "sites": [["Nb", "2a", 0, 0, 0], ["Rh", "2c", 0.5, 0, 0.5], ["Pt", "4i", 0, 0.3416, 0], ["Pt", "4j", 0, 0.1638, 0.5]], "relaxed_in": "r²SCAN", "starting_structure": "a guess, made by putting other elements into another crystal's structure, and relaxing or resizing it with learned potentials"}, "values": {"mean_charges_e": {"Nb": 1.72, "Rh": -0.15, "Pt": -0.39}, "mean_basin_volumes_Å3": {"Nb": 11.3, "Rh": 14.2, "Pt": 16.5}}, "ground_state": {"method": "r²SCAN", "program": "our DFT code", "energy_above_hull_meV_per_atom": 0, "magnetic_order": "ferromagnetic", "kind_of_order_is_decided_in_this_method": false}, "notes_on_the_results": {"notes": ["The remaining notes are on the crystal's structure and ground state.", "The magnetic order is undecided, since the lowest states are too close to rank with confidence. DFT often gives a metal weak moments that the real one lacks, so this one's may not be real.", "The moments vanish in a run with spin–orbit coupling, so the magnetic order that is given may exist only without it."]}, "run_times": {"this_property": ["Our DFT code, r²SCAN single point with Bader charges (6 atoms, 972 k-points, spin-polarised): 1.9 min on 4 vCPUs (AMD EPYC)."]}}